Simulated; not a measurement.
{"property": "how strain changes a point defect's energies", "host": "monoclinic ZrO2", "formula": "ZrO2", "defect": "F on a site of O paired with a vacancy of O", "symbol": "F_O–v_O", "method": "Plane-wave PAW DFT, in a supercell of 144 sites with one k-point away from Γ, Gaussian smearing of 0.01 eV and no symmetry, at 0 K and without vibrations, dispersion or spin–orbit coupling. Each charge starts from its own lowest site, structure and spin, which a search of many sites, rebonded shapes and random moves had found in r²SCAN and HSE06, without strain and with an older build. HSE06 relaxed the atoms to 0.005 eV/Å without strain, and to 0.01 at each strain of the series. DD-r²SCAN and r²SCAN each moved the atoms again, without strain. Each method has its own lattice and elastic constants, and its cutoff's middle is 510 eV in HSE06, 570 eV in DD-r²SCAN and 570 eV in r²SCAN. DD-r²SCAN is a dielectric-dependent global hybrid on r²SCAN, whose 20.6% of exact exchange is the inverse of r²SCAN's optical permittivity. Each relaxed cell was searched for lower electronic states, with an open shell's net spin held. A strained one starts from the unstrained structure and magnetic order, so another form may come lower under strain. Dipoles come from the stress less the perfect supercell's, averaged over the defect's own symmetry. Charged formation energies have Kumagai and Oba's correction, with r²SCAN's static permittivity and its slope in the strain. Their dipoles take the band edge's own slope, in place of the program's estimated offset.", "known_error": "Against measurements, and as a share of their mean size, HSE06 missed the volumes of 12 dopants in Si, Ge, GaAs and diamond by 20% on average, the pressure shifts of 16 levels in Si, Ge, GaAs and InP by 19%, and the traceless dipoles of 6 defects in Si and diamond by 26%, with every clear sign right. Most of those levels' shifts are largely the band's own. No other host was checked, and so no oxide or nitride.", "definitions": "Strain and stress are positive in tension. The conventional cell's a lies along x and its b in the plane of x and y, and tensors are listed as xx, yy, zz, yz, xz and xy. The elastic dipole is minus the formation energy's slope in the strain, with the atoms' chemical potentials fixed. The relaxation volume is that energy's slope in the pressure, where 1 Å³ is 6.24 meV/GPa. It's the crystal's change of volume at a fixed number of sites. An atom's listed neighbours are only its nearest, and may leave out bonds that are over about a tenth longer. So these volumes and the series leave out the new site that a vacancy's atom may take elsewhere, which its formation volume and enthalpy would include. A charged defect's values depend on where its electrons go, and have the Fermi level tied to the valence band's top unless they name the conduction band. Where a strain splits either edge, dipoles and slopes take its mean, while the series takes the highest valence state and the lowest conduction one. Under biaxial strain the crystal is a film on the named plane with a free face, and under uniaxial stress a bar along the named direction with free sides, both by linear elasticity. The values hold only for the printed form and its copies under the host's symmetry. Any form on an unlike site or along an unlike bond wasn't strained, though it can lie close in energy and have slopes of the other sign.", "notes": ["By the search it can also take the charge +2 and +3, at which it wasn't strained.", "All the methods share a supercell and k-point that needn't have the host's symmetry. Where an unpaired electron has nearly equal orbitals to choose from, that can pick one or turn the dipole."], "host_crystal": {"space_group": "P2_1/c", "a_b_c_Å": {"HSE06": [5.15, 5.197, 5.323], "DD-r²SCAN": [5.135, 5.199, 5.305], "r²SCAN": [5.153, 5.225, 5.33]}, "β_in_HSE06_degrees": 99.6, "volume_per_atom_Å3": {"HSE06": 11.71, "DD-r²SCAN": 11.65, "r²SCAN": 11.8}, "bulk_modulus_GPa": {"HSE06": 203, "DD-r²SCAN": 185, "r²SCAN": 176}, "elastic_constants_in_HSE06_GPa": {"C11": 344, "C12": 177, "C13": 107, "C15": 45, "C22": 393, "C23": 170, "C25": -6, "C33": 293, "C35": 1, "C44": 87, "C46": -10, "C55": 92, "C66": 130}, "band_gap_eV": {"HSE06": 5.3, "DD-r²SCAN": 6.02, "r²SCAN": 4.15}, "gap_under_pressure_meV_per_GPa": {"HSE06": -3.6, "DD-r²SCAN": 1.9, "r²SCAN": 0.8}, "dipole_to_add_per_unit_charge_for_the_conduction_band_in_HSE06_eV": [0.1, 3.7, -3.5, 0.0, -2.1, 0.0]}, "states": [{"charge": 1, "net_spin_μB": 0, "structure_in_HSE06": {"point_group_within_0.1_Å": "1", "in_words": "One F has 3 Zr at 2.17 to 2.29 Å and 2 O at 2.50 to 2.56 Å, and lies on a site of O, which in the perfect crystal has 3 neighbours at a mean 2.08 Å. A site of O, which in the perfect crystal has 4 neighbours at a mean 2.21 Å, is empty, with 4 Zr at 2.15 to 2.28 Å from its middle.", "nearest_atoms_Å": ["F 1.16 -0.19 0.83", "Zr -0.62 -1.39 0.55", "Zr -2.72 1.27 0.14", "Zr 2.50 1.38 0.08", "Zr -2.30 -0.88 -2.49", "Zr -0.03 1.72 -2.08", "Zr 2.00 -0.93 2.83", "O 3.44 0.24 1.75", "O 0.27 -1.97 2.43"]}, "Bader_charges_and_volumes_in_HSE06": "F -0.82 e and 11.7 Å³; the perfect host's O -1.36 e and 12.7 Å³; the perfect host's Zr +2.73 e and 9.8 Å³", "elastic_dipole_eV": {"HSE06": [-1.4, 0.7, 1.1, -1.3, 1.1, 2.7], "DD-r²SCAN": [-2.2, 0.7, -0.6, -1.2, 1.3, 2.7], "r²SCAN": [-1.9, 0.9, -0.6, -1.2, 1.3, 2.6]}, "relaxation_volume_Å3": {"HSE06": -0.1, "DD-r²SCAN": -1.5, "r²SCAN": -1.4}, "relaxation_volume_with_the_Fermi_level_at_the_conduction_band_Å3": {"HSE06": -0.7, "DD-r²SCAN": -1.1, "r²SCAN": -1.3}, "slopes_of_the_formation_energy": {"meV_per_%_of_biaxial_strain": {"(0 0 1)": {"HSE06": 22, "DD-r²SCAN": 13, "r²SCAN": 8}}, "meV_per_%_of_strain_under_uniaxial_stress": {"[1 0 0]": {"HSE06": 23, "DD-r²SCAN": 32, "r²SCAN": 30}}}}, {"charge": 0, "net_spin_μB": 1, "structure_in_HSE06": {"point_group_within_0.04_Å": "1", "in_words": "One F has 3 Zr at 2.14 to 2.27 Å and 2 O at 2.53 to 2.56 Å, and lies on a site of O, which in the perfect crystal has 3 neighbours at a mean 2.08 Å. A site of O, which in the perfect crystal has 4 neighbours at a mean 2.21 Å, is empty, with 4 Zr at 2.01 to 2.28 Å from its middle. The largest moments, in μB, are 0.41 on Zr and 0.15 on Zr.", "nearest_atoms_Å": ["F -1.43 -0.18 0.85", "Zr 0.01 1.27 0.00", "Zr 2.05 -1.30 0.51", "Zr -3.16 -1.40 0.52", "Zr 0.31 -0.90 -2.48", "Zr 2.56 1.70 -2.11", "Zr -0.55 -0.94 2.80", "O -2.29 -1.99 2.40", "O 0.94 0.22 1.73"]}, "Bader_charges_and_volumes_in_HSE06": "F -0.82 e and 11.5 Å³", "elastic_dipole_eV": {"HSE06": [1.1, 1.6, -0.5, -1.6, 0.1, 3.3], "DD-r²SCAN": [0.9, 1.9, -0.4, -1.5, 0.1, 3.4], "r²SCAN": [1.0, 1.6, -0.6, -1.4, 0.0, 3.2]}, "relaxation_volume_Å3": {"HSE06": 0.3, "DD-r²SCAN": 0.1, "r²SCAN": 0.2}, "slopes_of_the_formation_energy": {"meV_per_%_of_biaxial_strain": {"(0 0 1)": {"HSE06": -32, "DD-r²SCAN": -32, "r²SCAN": -33}}, "meV_per_%_of_strain_under_uniaxial_stress": {"[1 0 0]": {"HSE06": -5, "DD-r²SCAN": -1, "r²SCAN": -4}}}}, {"charge": -1, "net_spin_μB": 0, "structure_in_HSE06": {"point_group_within_0.1_Å": "1", "in_words": "One F has 3 Zr at 2.12 to 2.27 Å and 1 O at 2.53 Å, and lies on a site of O, which in the perfect crystal has 3 neighbours at a mean 2.08 Å. A site of O, which in the perfect crystal has 4 neighbours at a mean 2.21 Å, is empty, with 2 Zr at 1.94 to 2.02 Å and 2 Zr at 2.19 to 2.26 Å from its middle.", "nearest_atoms_Å": ["F -1.45 -0.17 0.86", "Zr 0.06 1.21 -0.05", "Zr 2.01 -1.26 0.45", "Zr -3.14 -1.41 0.51", "Zr 0.33 -0.92 -2.43", "Zr 2.57 1.68 -2.11", "Zr -0.53 -0.94 2.78", "O -2.28 -2.00 2.40"]}, "Bader_charges_and_volumes_in_HSE06": "F -0.82 e and 11.4 Å³", "elastic_dipole_eV": {"HSE06": [5.3, 3.2, -2.5, -1.8, -1.0, 3.7], "DD-r²SCAN": [6.0, 3.2, -0.7, -1.7, -1.2, 3.7], "r²SCAN": [5.2, 3.1, -0.8, -1.6, -1.5, 3.6]}, "relaxation_volume_Å3": {"HSE06": 1.2, "DD-r²SCAN": 2.2, "r²SCAN": 2.0}, "relaxation_volume_with_the_Fermi_level_at_the_conduction_band_Å3": {"HSE06": 1.8, "DD-r²SCAN": 1.9, "r²SCAN": 1.9}, "slopes_of_the_formation_energy": {"meV_per_%_of_biaxial_strain": {"(0 0 1)": {"HSE06": -112, "DD-r²SCAN": -104, "r²SCAN": -97}}, "meV_per_%_of_strain_under_uniaxial_stress": {"[1 0 0]": {"HSE06": -48, "DD-r²SCAN": -53, "r²SCAN": -48}}}}], "levels": [{"transition": "(+1/0)", "notes": ["These charges' lowest forms are different centres, on unlike sites, along unlike axes or with their parts exchanged. So this level and its shifts hold only if the defect can move from one to the other."], "above_the_valence_band_eV": {"HSE06": 4.73, "DD-r²SCAN": 5.12, "r²SCAN": 3.88}, "growth_of_its_distance_from_the_valence_band_meV_per_GPa": {"HSE06": 3, "DD-r²SCAN": 10, "r²SCAN": 10}, "growth_of_its_distance_from_the_conduction_band_meV_per_GPa": {"HSE06": -6, "DD-r²SCAN": -8, "r²SCAN": -9}}, {"transition": "(0/-1)", "notes": ["In r²SCAN it lies outside the gap."], "above_the_valence_band_eV": {"HSE06": 5.09, "DD-r²SCAN": 5.57, "r²SCAN": 4.22}, "growth_of_its_distance_from_the_valence_band_meV_per_GPa": {"HSE06": 6, "DD-r²SCAN": 13, "r²SCAN": 12}, "growth_of_its_distance_from_the_conduction_band_meV_per_GPa": {"HSE06": -9, "DD-r²SCAN": -11, "r²SCAN": -11}}], "agreement_of_the_methods": "Each of the defect's volumes and slopes has 3 methods. Of the 13 that aren't close to zero, they agree on every sign, and their range is a median 29% of the largest size. They agree on the order of the charges' volumes.", "series_in_HSE06": {"hydrostatic_pressure": {"volume_change_%": [-1.5, 0.0, 1.5], "pressure_GPa": [2.91, 0.0, -3.05], "band_gap_eV": [5.294, 5.296, 5.311], "charge_+1": {"change_in_formation_energy_meV": [-16, 0, -11], "the_same_at_the_conduction_band_meV": [-18, 0, 4], "mean_distance_from_F_to_its_3_nearest_Zr_Å": [2.208, 2.218, 2.231], "mean_distance_from_an_empty_site_of_O_to_its_neighbours_Å": [2.196, 2.213, 2.23]}, "charge_0": {"change_in_formation_energy_meV": [3, 0, -10], "mean_distance_from_F_to_its_3_nearest_Zr_Å": [2.198, 2.209, 2.22], "mean_distance_from_an_empty_site_of_O_to_its_neighbours_Å": [2.141, 2.155, 2.168]}, "charge_-1": {"change_in_formation_energy_meV": [32, 0, -19], "mean_distance_from_F_to_its_3_nearest_Zr_Å": [2.197, 2.209, 2.221], "mean_distance_from_an_empty_site_of_O_to_its_neighbours_Å": [2.093, 2.104, 2.115]}, "(+1/0)_between_different_centres_above_the_valence_band_eV": [4.75, 4.731, 4.733], "(0/-1)_above_the_valence_band_eV": [5.122, 5.093, 5.083]}, "biaxial_strain_on_(0 0 1)": {"strain_%": [-2.0, -1.0, 0.0, 1.0, 2.0], "stress_GPa": [-8.19, -4.09, 0.0, 3.97, 7.74], "volume_change_per_unit_strain": 1.05, "band_gap_eV": [5.553, 5.396, 5.296, 5.226, 5.17], "rise_of_the_valence_top_beyond_its_mean_slope_meV": [-42, -12, 0, -10, -36], "charge_+1": {"change_in_formation_energy_meV": [-127, -43, 0, 4, -24], "the_same_at_the_conduction_band_meV": [130, 57, 0, -66, -150], "mean_distance_from_F_to_its_3_nearest_Zr_Å": [2.2, 2.207, 2.218, 2.23, 2.243], "mean_distance_from_an_empty_site_of_O_to_its_neighbours_Å": [2.193, 2.202, 2.213, 2.224, 2.235]}, "charge_0": {"change_in_formation_energy_meV": [22, 22, 0, -42, -102], "mean_distance_from_F_to_its_3_nearest_Zr_Å": [2.194, 2.2, 2.209, 2.219, 2.23], "mean_distance_from_an_empty_site_of_O_to_its_neighbours_Å": [2.136, 2.145, 2.155, 2.164, 2.173]}, "charge_-1": {"change_in_formation_energy_meV": [233, 115, 0, -114, -232], "mean_distance_from_F_to_its_3_nearest_Zr_Å": [2.197, 2.201, 2.209, 2.219, 2.23], "mean_distance_from_an_empty_site_of_O_to_its_neighbours_Å": [2.085, 2.094, 2.104, 2.112, 2.12]}, "(+1/0)_between_different_centres_above_the_valence_band_eV": [4.88, 4.795, 4.731, 4.686, 4.652], "(0/-1)_above_the_valence_band_eV": [5.304, 5.186, 5.093, 5.021, 4.963]}, "uniaxial_stress_along_[1 0 0]": {"strain_%": [-1.0, 0.0, 1.0], "stress_GPa": [-2.3, 0.0, 2.43], "volume_change_per_unit_strain": 0.47, "band_gap_eV": [5.296, 5.296, 5.285], "charge_+1": {"change_in_formation_energy_meV": [-27, 0, 18], "the_same_at_the_conduction_band_meV": [-27, 0, 7], "mean_distance_from_F_to_its_3_nearest_Zr_Å": [2.217, 2.218, 2.221], "mean_distance_from_an_empty_site_of_O_to_its_neighbours_Å": [2.209, 2.213, 2.217]}, "charge_0": {"change_in_formation_energy_meV": [1, 0, -8], "mean_distance_from_F_to_its_3_nearest_Zr_Å": [2.206, 2.209, 2.212], "mean_distance_from_an_empty_site_of_O_to_its_neighbours_Å": [2.152, 2.155, 2.157]}, "charge_-1": {"change_in_formation_energy_meV": [44, 0, -51], "mean_distance_from_F_to_its_3_nearest_Zr_Å": [2.206, 2.209, 2.213], "mean_distance_from_an_empty_site_of_O_to_its_neighbours_Å": [2.103, 2.104, 2.105]}, "(+1/0)_between_different_centres_above_the_valence_band_eV": [4.759, 4.731, 4.705], "(0/-1)_above_the_valence_band_eV": [5.136, 5.093, 5.05]}}, "run_times": ["HSE06 relaxation and search for lower states of the perfect supercell, in the DFT code (144 atoms): 37 s on one H200.", "HSE06 relaxation and search for lower states, in the DFT code, 3 runs (143 atoms): 32 to 50 s each on one H200.", "HSE06 relaxations and searches for lower states under strain of the perfect supercell, in the DFT code, 2 runs (144 atoms): 54 to 107 s each on one H100.", "HSE06 relaxations and searches for lower states under strain of the perfect supercell, in the DFT code (144 atoms): 51 s on one H200.", "HSE06 relaxations and searches for lower states under strain, in the DFT code, 3 runs (143 atoms): 210 to 327 s each on one H200.", "DD-r²SCAN relaxation and search for lower states of the perfect supercell, in the DFT code (144 atoms): 49 s on one H200.", "DD-r²SCAN relaxation and search for lower states, in the DFT code, 3 runs (143 atoms): 52 to 77 s each on one H200.", "r²SCAN relaxation and search for lower states of the perfect supercell, in the DFT code (144 atoms): 147 s on 8 vCPUs (AMD EPYC).", "r²SCAN relaxation and search for lower states, in the DFT code, 3 runs (143 atoms): 374 to 450 s each on 8 vCPUs (AMD EPYC)."]}